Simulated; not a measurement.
{"property": "segregation of a dopant, solute or vacancy to a planar fault", "host": "WSi2", "host_structure": "C11b", "fault": "stacking fault on (1 1 0), with a shift of 1/4[1 -1 1]", "guest": "B on a site of Si", "series": ["Guests on sites of Si at the stacking fault on (1 1 0), with a shift of 1/4[1 -1 1] in C11b WSi2"], "definition": "A segregation energy is that of the cell with the guest at a site, less that with it at the reference, 12.5 Å from the fault's middle. A negative one means that the fault binds the guest.", "method": "r²SCAN, with plane waves and PAW, in a fixed periodic cell of 132 sites, in which the faults lie 25 Å apart and the guest 9.0 Å from its images. The learned potential PET-MAD, which knows no charge, relaxed 15 starts, with the guest or its neighbours pushed off each site. r²SCAN relaxed every atom, from each ideal site, keeping each start's symmetry. The plane waves faded out smoothly about a cutoff of 330 eV, with Gaussian smearing of 0.2 eV, and energies are taken to zero width. It was relaxed on 3×3×1 k-points, and its energy is on 8×8×2. The DFT code's search for lower electronic states ran on each final structure, on the coarser mesh, and included magnetic ones. PBEsol and RPBE repeated the main sites as single points on r²SCAN's structures, at 330 and 330 eV. The structures were scaled by 0.999 for PBEsol and 1.011 for RPBE, which brings the pure host to that functional's own volume. There is no spin–orbit coupling, and no vibration or temperature. Neighbours are listed out to 3.15 Å, or to 1.22 times the nearest one's distance if that is more.", "known_errors": "These segregation energies haven't been checked against measurements. Wider or longer cells, or denser k-meshes, moved the energies of ten substitutional solutes in nonmagnetic elemental metals by 0.005 eV (5%) on average, and at most by 0.02. Larger cells weren't tried in compounds. A search with three times the starts and no symmetry changed one of 13 cases drawn at random, none of them an interstitial, by over 0.01 eV. That was Ni in TiN, by 0.06, which can leave its site in several directions. A metal's expansion is an estimate, corrected by the finer mesh's stress and a guessed stiffness, and can differ by 0.05 Å from its relaxed structure's.", "segregation_energy_on_the_site_nearest_the_fault's_middle_eV": {"r2SCAN": -0.229, "PBEsol": -0.213, "RPBE": -0.214}, "agreement": "The methods agree on the sign. They span 0.016, or 7% of their mean size.", "sites": [{"height_ang": 1.11, "segregation_energy_eV": {"r2SCAN": -0.229, "PBEsol": -0.213, "RPBE": -0.214}, "r2SCAN": {"without_the_guest": {"neighbours_ang": "2 Si at 2.577, 2 W at 2.591, 2 W at 2.609, 1 Si at 2.612, 1 Si at 2.622, 1 Si at 2.634, 1 W at 2.636", "bader_charge_e": -0.04}, "neighbours_ang": "1 Si at 2.393, 1 Si at 2.435, 1 W at 2.494, 1 W at 2.557, 1 W at 2.564, 2 Si at 2.588, 1 Si at 2.623, 1 W at 2.644, 1 W at 2.685, 1 Si at 3.090, 1 Si at 3.139", "move_off_the_site_ang": 0.09, "bader_charge_e": -0.54, "segregation_on_the_coarser_mesh_eV": -0.243}}, {"height_ang": -3.38, "segregation_energy_eV": {"r2SCAN": -0.085, "PBEsol": -0.085, "RPBE": -0.083}, "r2SCAN": {"without_the_guest": {"neighbours_ang": "1 Si at 2.577, 2 W at 2.603, 3 W at 2.612, 1 Si at 2.612, 1 Si at 2.625, 2 Si at 2.632", "bader_charge_e": -0.04}, "neighbours_ang": "1 Si at 2.377, 2 W at 2.495, 1 W at 2.499, 1 W at 2.527, 1 Si at 2.583, 2 Si at 2.625, 1 Si at 2.662, 1 W at 2.782", "move_off_the_site_ang": 0.16, "bader_charge_e": -0.55, "segregation_on_the_coarser_mesh_eV": -0.092}}, {"height_ang": -5.65, "segregation_energy_eV": {"r2SCAN": -0.035}, "r2SCAN": {"without_the_guest": {"neighbours_ang": "1 Si at 2.570, 3 W at 2.608, 2 W at 2.617, 4 Si at 2.631", "bader_charge_e": -0.03}, "neighbours_ang": "1 Si at 2.358, 1 W at 2.497, 2 W at 2.503, 1 W at 2.508, 2 Si at 2.633, 2 Si at 2.649, 1 W at 2.801", "move_off_the_site_ang": 0.17, "bader_charge_e": -0.55, "segregation_on_the_coarser_mesh_eV": -0.037}}, {"height_ang": -10.19, "segregation_energy_eV": {"r2SCAN": -0.004}, "r2SCAN": {"without_the_guest": {"neighbours_ang": "1 Si at 2.577, 5 W at 2.612, 4 Si at 2.629", "bader_charge_e": -0.04}, "neighbours_ang": "1 Si at 2.376, 4 W at 2.510, 2 Si at 2.624, 2 Si at 2.637, 1 W at 2.784", "move_off_the_site_ang": 0.16, "bader_charge_e": -0.55, "segregation_on_the_coarser_mesh_eV": -0.004}}, {"height_ang": 12.46, "role": "the reference", "stands_at_eV": 0.0, "r2SCAN": {"without_the_guest": {"neighbours_ang": "1 Si at 2.577, 5 W at 2.612, 4 Si at 2.628", "bader_charge_e": -0.04}, "neighbours_ang": "1 Si at 2.376, 4 W at 2.510, 2 Si at 2.623, 2 Si at 2.638, 1 W at 2.783", "move_off_the_site_ang": 0.16, "bader_charge_e": -0.55}}], "relaxation_volume_at_the_reference_from_the_cell's_pressure_r2SCAN_ang3": -5.0, "clean_fault_r2SCAN": {"energy_mJ_per_m2": 518, "expansion_along_the_normal_ang": -0.06, "volume_for_each_site_ang3": 13.38}, "perfect_crystal_r2SCAN": {"space_group": "I4/mmm (139)", "unstrained_cell_to_which_the_indices_refer": {"a_ang": 3.211, "b_ang": 3.211, "c_ang": 7.804, "alpha": 90.0, "beta": 90.0, "gamma": 90.0}, "bulk_modulus_at_fixed_shape_and_sites_GPa": 237}, "structures_r2SCAN": {"about": "The atoms are those nearest the guest, in Å from it, with z along the fault's normal.", "cell_ang": [[9.029, 0.0, 0.0], [4.46, 7.85, 0.0], [-2.257, 0.0, 24.918]], "at_a_height_of_1.11_ang": ["B 0.000 0.000 0.000", "Si -0.066 -1.216 -2.060", "Si 2.112 -1.209 0.074", "W -0.066 1.331 -2.108", "W 2.176 1.342 0.066", "W -0.040 -2.562 0.084", "Si 1.054 0.683 2.263", "Si -2.278 -1.229 0.069", "Si -0.093 2.620 0.088", "W -1.166 -0.606 2.294", "W -2.319 1.351 0.070", "Si 2.224 0.031 -2.144", "Si -2.298 0.034 -2.138", "Si 1.072 -1.923 2.324", "Si -1.211 1.992 2.319", "W 2.214 -2.571 -2.147", "Si 2.161 2.668 -2.138", "W -2.294 -2.575 -2.149", "W 3.331 -0.611 2.317", "Si -1.151 -3.221 2.325", "Si -2.354 2.669 -2.133", "W 1.048 3.310 2.324", "Si -3.431 0.700 2.319", "Si -0.015 -3.883 -2.137", "Si 4.477 0.024 0.071", "Si 2.252 -3.887 0.077", "Si 3.294 1.995 2.322", "Si -2.277 -3.887 0.076", "Si -3.436 -1.920 2.314", "W 1.076 -0.613 -4.396"], "at_the_reference": ["B 0.000 0.000 0.000", "Si -2.053 -1.195 0.000", "W -0.965 -0.562 -2.247", "W -0.965 -0.562 2.248", "W -2.095 1.383 0.000", "W 0.167 -2.505 0.000", "Si 1.255 0.730 2.185", "Si 1.255 0.730 -2.185", "Si 0.152 2.632 0.000", "Si 2.364 -1.169 0.000", "W 2.406 1.400 0.000", "Si -1.000 2.040 2.257", "Si -1.000 2.040 -2.257", "Si 1.280 -1.877 -2.256", "Si 1.280 -1.878 2.257", "Si -0.945 -3.175 -2.258", "Si -3.227 0.746 2.258", "Si -3.227 0.747 -2.258", "Si -0.945 -3.176 2.258", "W 1.255 3.357 -2.269", "W 1.255 3.357 2.269", "W 3.539 -0.568 2.269", "W 3.539 -0.567 -2.269", "Si -3.231 -1.880 -2.253", "Si -3.231 -1.881 2.253", "Si -4.373 0.070 0.000", "Si -2.099 -3.837 0.000", "Si 0.139 0.081 -4.516", "Si 0.139 0.081 4.517", "Si 3.504 2.039 2.263"]}, "run_times": ["r²SCAN relaxation of the perfect crystal, in the DFT code (3 atoms): 45 s on 8 vCPUs (AMD EPYC).", "a search of a boundary's structures on the learned potential PET-MAD (33 atoms): 40 s on 16 vCPUs (Intel Xeon).", "r²SCAN relaxation of a fault, with single points of it and of the perfect crystal, in the DFT code (33 atoms): 418 s on 16 vCPUs (AMD EPYC).", "a search of a guest's sites and forms on the learned potential PET-MAD (132 atoms): 46 s on 16 vCPUs (AMD EPYC).", "r²SCAN runs of the wide cell without a guest, in the DFT code, 2 runs (132 atoms): 99 to 252 s each on 16 vCPUs (AMD EPYC).", "r²SCAN relaxation and single point of a guest at one site, in the DFT code, 5 runs (132 atoms): 899 to 1,951 s each on 16 vCPUs (Intel Xeon, Intel Xeon 6975P-C, Intel Xeon Platinum 8488C).", "PBEsol search for the perfect crystal's volume, in the DFT code (3 atoms): 11 s on 8 vCPUs (AMD EPYC).", "PBEsol single points on r²SCAN's structures, in the DFT code, 3 runs (132 atoms): 470 to 1,090 s each on 16 vCPUs (Intel Xeon, Intel Xeon 6975P-C).", "RPBE search for the perfect crystal's volume, in the DFT code (3 atoms): 21 s on 8 vCPUs (AMD EPYC).", "RPBE single points on r²SCAN's structures, in the DFT code, 3 runs (132 atoms): 368 to 2,878 s each on 16 vCPUs (Intel Xeon)."]}